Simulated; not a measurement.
{"subject": "Diffusion of N as an interstitial along the coincidence interface of RuAl(110) with Ta-terminated WC-type TaN(0001)", "series": ["Interstitials diffusing along the coincidence interface of RuAl(110) with Ta-terminated WC-type TaN(0001), in which the moving element changes", "Diffusion of N as an interstitial along interfaces of RuAl (CsCl type), in which the liner or cap changes"], "method": "Plane-wave PAW r²SCAN, at a cutoff of 510 eV, with no spin–orbit coupling, zero-point energy, tunnelling or entropy. The periodic cell has 284 sites and one defect, 10.3 Å from its images. Its size is fixed, as are the atoms at its second interface, 13.0 Å away through the RuAl and 11.0 Å on the other side. The perfect crystal's cell has 128 sites, and meshes that are about as dense. A learned potential proposed the defect's forms and the hops between them, some of several atoms at once, from 4.5 Å into the RuAl, where heights are negative, to 1.0 Å beyond the interface. The guest wasn't tried on the sites of the TaN or inside that, where it may lie lower. An optimiser of ours then relaxed on r²SCAN's forces the forms that might be lowest, and the forms and saddles of the lowest routes, aiming at 0.03 eV/Å, on 3 k-points and with a Gaussian smearing of 0.25 eV. Those runs had no spin. Hops in which atoms pass from site to site in a ring round the cell, or that take an antisite about half its width from the rest of the defect, were left out. Each relaxed hop was traced from end to end, in steps that move no atom by more than about 1 Å, so a short one may have no points but its ends and its top. No frequencies were calculated. Each energy is a single point on 18 k-points, with a search for lower electronic states, extrapolated from a smearing of 0.15 eV. There the program solves a few k-points and interpolates to the rest, and the search's trials take a coarser mesh. The other methods are such single points on r²SCAN's deciding structures, on 18 k-points, scaled to their own volume of RuAl: PBEsol (480 eV, lengths × 0.9975) and RPBE (480 eV, lengths × 1.0131). Lengths, charges and moments are r²SCAN's. A route is a chain of hops that carries N on without end, at least partly along the named direction, and its migration barrier is its highest point over that defect's lowest form. Each migration barrier counts from the lowest state in its own cell, so where the interface binds the mover it can have a higher one than the crystal and still carry more.", "known_errors": "In random cases without a gap, a second search, twice as hard and on another potential, changed the easiest direction's value by 0.03 eV on average (2% of the mean value), and by over 0.1 eV in 4 of 32, and the other direction's by 0.02 eV on average (1% of the mean value), and by over 0.1 eV in 3 of 32. In tests, mostly of metals' grain boundaries, a new search in a cell of about twice the area changed the easiest direction's value by 0.15 eV on average (8% of the mean value), and by over 0.1 eV in 7 of 12, and the other direction's by 0.13 eV on average (6% of the mean value), and by over 0.1 eV in 3 of 11. One ordered boundary or interface at 0 K isn't a real one, which is more disordered and has many routes.", "lab_check": "This sort missed its lab check, of activation energies along wires' interfaces. Differences between liners or caps were off by 0.39 eV, or 128% of their measured size. Real liners and caps are often amorphous, and ours are crystals.", "clean_interface": {"method": "r²SCAN", "surface_cells_of_wire_and_partner": [6, 10], "angle_between_their_shortest_lattice_vectors_deg": 24.7, "wire_strain_percent": 0, "partner_principal_strains_percent": [1.6, -0.5], "wire_thickness_A": 13.0, "partner_thickness_A": 11.1, "wire_atoms_in_a_full_layer": 24, "wire_atoms_added_at_the_interface": 0, "wires_outer_layers": [{"atoms": 24, "spacing_from_the_partners_first_layer_A": 2.37}], "pairs_across_the_interface": {"Al-N": {"shortest_A": 3.94}, "Al-Ta": {"shortest_A": 2.65, "within_3.49_A": {"pairs_per_nm2": 17.2, "mean_A": 2.93}}, "Ru-N": {"shortest_A": 3.7}, "Ru-Ta": {"shortest_A": 2.45, "within_3.79_A": {"pairs_per_nm2": 31.8, "mean_A": 3.04}}}, "work_of_separation_J_m2": 5.07, "work_of_parting_one_layer_within_the_wire_J_m2": 4.23, "found_by": "learned potentials' searches over translations and the number of the wire's formula units, with the lowest forms relaxed in r²SCAN. The orientation and termination were chosen, and the interface was kept sharp."}, "in_the_perfect_crystal": [{"defect": "N as an interstitial", "searched": {"PET-MAD": {"starts": 23, "forms": 2, "paths": 15}, "r²SCAN": {"forms": 2, "paths": 1}}, "forms": [{"form": "A", "N": {"neighbours_A": {"Al": [1.83, 1.83], "Ru": [2.1, 2.1, 2.1, 2.1]}, "next_atom_beyond_those_A": 3.36, "Voronoi_volume_A3": 8.0, "Bader_charge_e": -1.76}, "over_the_lowest_form_eV": {"r²SCAN": 0.0}}, {"form": "B", "N": {"neighbours_A": {"Ru": [1.79, 1.79], "Al": [2.21, 2.21, 2.21, 2.21]}, "next_atom_beyond_those_A": 3.33, "Voronoi_volume_A3": 8.7, "Bader_charge_e": -1.59}, "over_the_lowest_form_eV": {"r²SCAN": 1.58}}], "main_hops": [{"hop": 1, "between_forms": ["A", "B"], "atoms_that_move_A": [["N", 1.49]], "N_at_the_top": {"neighbours_A": {"Ru": [1.83, 1.83], "Al": [1.97, 1.97]}, "next_atom_beyond_those_A": 2.59, "Voronoi_volume_A3": 8.9, "Bader_charge_e": -1.58}, "top_over_its_two_ends_eV": {"r²SCAN": [1.97, 0.39]}, "top_over_the_lowest_form_eV": {"r²SCAN": 1.97}}], "lowest_route_in_any_direction": {"hops_in_a_repeat": 2, "repeat_A": 2.98, "highest_hop": 1, "migration_barrier_eV": {"r²SCAN": 1.97, "PBEsol": 1.8, "RPBE": 1.64}}}], "at_the_interface": [{"defect": "N as an interstitial", "searched": {"PET-MAD": {"starts": 224, "forms": 60, "paths": 176}, "r²SCAN": {"forms": 8, "paths": 5, "further_tops_looked_at": 4}}, "forms": [{"form": "A", "N": {"height_A": -0.04, "neighbours_A": {"Al": [1.96], "Ru": [1.98, 2.29], "Ta": [2.03, 2.08, 2.28]}, "next_atom_beyond_those_A": 2.73, "Voronoi_volume_A3": 9.4, "Bader_charge_e": -1.72}, "over_the_lowest_form_eV": {"r²SCAN": 0.0}}, {"form": "B", "N": {"height_A": -0.03, "neighbours_A": {"Al": [1.98, 2.09], "Ta": [2.11, 2.11, 2.16], "Ru": [2.24]}, "next_atom_beyond_those_A": 2.7, "Voronoi_volume_A3": 9.5, "Bader_charge_e": -1.91}, "over_the_lowest_form_eV": {"r²SCAN": 0.12}}, {"form": "C", "N": {"height_A": -0.04, "neighbours_A": {"Ru": [2.01, 2.16], "Ta": [2.02, 2.16, 2.18], "Al": [2.04]}, "next_atom_beyond_those_A": 2.73, "Voronoi_volume_A3": 9.5, "Bader_charge_e": -1.68}, "over_the_lowest_form_eV": {"r²SCAN": 0.2}}, {"form": "D", "N": {"height_A": 0.1, "neighbours_A": {"Al": [1.83], "Ta": [2.01, 2.02, 2.11], "Ru": [2.16]}, "next_atom_beyond_those_A": 2.63, "Voronoi_volume_A3": 9.9, "Bader_charge_e": -1.78}, "over_the_lowest_form_eV": {"r²SCAN": 0.62}}, {"form": "E", "N": {"height_A": -0.01, "neighbours_A": {"Al": [2.04, 2.1], "Ta": [2.09, 2.16, 2.25], "Ru": [2.29, 2.56]}, "next_atom_beyond_those_A": 3.06, "Voronoi_volume_A3": 9.9, "Bader_charge_e": -1.91}, "over_the_lowest_form_eV": {"r²SCAN": 1.02}}, {"form": "F", "N": {"height_A": 0.29, "neighbours_A": {"Ta": [1.98, 2.01, 2.08], "Ru": [2.05], "Al": [2.15]}, "next_atom_beyond_those_A": 2.67, "Voronoi_volume_A3": 9.9, "Bader_charge_e": -1.76}, "over_the_lowest_form_eV": {"r²SCAN": 1.08}}], "main_hops": [{"hop": 1, "between_forms": ["E", "C"], "atoms_that_move_A": [["N", 1.68]], "N_at_the_top": {"height_A": 0.06, "neighbours_A": {"Ta": [1.96, 2.02], "Al": [1.96], "Ru": [2.04]}, "next_atom_beyond_those_A": 2.61, "Voronoi_volume_A3": 10.2, "Bader_charge_e": -1.75}, "top_over_its_two_ends_eV": {"r²SCAN": [0.24, 1.06]}, "top_over_the_lowest_form_eV": {"r²SCAN": 1.26}}, {"hop": 2, "between_forms": ["E", "D"], "atoms_that_move_A": [["N", 1.91]], "N_at_the_top": {"height_A": 0.13, "neighbours_A": {"Al": [1.88], "Ta": [1.95, 2.03], "Ru": [2.13]}, "next_atom_beyond_those_A": 2.64, "Voronoi_volume_A3": 10.3, "Bader_charge_e": -1.74}, "top_over_its_two_ends_eV": {"r²SCAN": [0.53, 0.93]}, "top_over_the_lowest_form_eV": {"r²SCAN": 1.55}}, {"hop": 3, "between_forms": ["F", "D"], "atoms_that_move_A": [["N", 1.75]], "N_at_the_top": {"height_A": -0.1, "neighbours_A": {"Al": [1.91], "Ta": [1.97, 2.13], "Ru": [2.1]}, "next_atom_beyond_those_A": 2.35, "Voronoi_volume_A3": 9.7, "Bader_charge_e": -1.82}, "top_over_its_two_ends_eV": {"r²SCAN": [0.72, 1.19]}, "top_over_the_lowest_form_eV": {"r²SCAN": 1.81}}, {"hop": 4, "between_forms": ["F", "C"], "atoms_that_move_A": [["N", 2.04]], "N_at_the_top": {"height_A": -0.13, "neighbours_A": {"Ru": [1.94, 2.09], "Ta": [1.94, 2.2], "Al": [2.07]}, "next_atom_beyond_those_A": 2.69, "Voronoi_volume_A3": 9.8, "Bader_charge_e": -1.64}, "top_over_its_two_ends_eV": {"r²SCAN": [0.86, 1.74]}, "top_over_the_lowest_form_eV": {"r²SCAN": 1.94}}], "lowest_route_along_[001]": {"hops_in_a_repeat": 4, "repeat_A": {"[001]": 2.98, "[1-10]": 4.22}, "highest_hop": 4, "migration_barrier_eV": {"r²SCAN": 1.94, "PBEsol": 1.77, "RPBE": 1.7}}, "lowest_route_along_[1-10]": {"hops_in_a_repeat": 4, "repeat_A": {"[001]": 2.98, "[1-10]": 4.22}, "highest_hop": 4, "migration_barrier_eV": {"r²SCAN": 1.94, "PBEsol": 1.77, "RPBE": 1.7}}}], "result": {"in the perfect crystal": {"migration_barrier_eV": {"r²SCAN": 1.97, "PBEsol": 1.8, "RPBE": 1.64}}, "along [001]": {"migration_barrier_eV": {"r²SCAN": 1.94, "PBEsol": 1.77, "RPBE": 1.7}}, "along [1-10]": {"migration_barrier_eV": {"r²SCAN": 1.94, "PBEsol": 1.77, "RPBE": 1.7}}, "segregation_energy_eV_negative_if_bound": {"r²SCAN": -1.54, "PBEsol": -1.63, "RPBE": -1.52}, "easiest_top_over_the_lowest_state_in_the_perfect_crystal_eV": {"r²SCAN": 0.4, "PBEsol": 0.14, "RPBE": 0.18}, "easiest_direction_less_the_perfect_crystal_eV": {"r²SCAN": -0.03, "PBEsol": -0.03, "RPBE": 0.06}, "agreement": "In RPBE the migration barrier is higher along the interface. In r²SCAN and PBEsol the difference is within 0.05 eV of zero. They span 0.09 eV, or 150% of the largest.", "with_the_segregation_energy_counted": {"about": "That difference plus the segregation energy is the change in the activation energy of the flux that this defect carries, while it's dilute and in equilibrium with the perfect crystal. A strongly bound one soon fills its sites, and then gains less. Another defect may carry more.", "easiest_direction_less_the_perfect_crystal_eV": {"r²SCAN": -1.58, "PBEsol": -1.66, "RPBE": -1.46}, "agreement": "The methods agree on the sign. In r²SCAN, PBEsol and RPBE that flux has a lower activation energy along the interface. They span 0.20 eV, or 12% of the largest."}, "log10_rates": {"about": "The common logarithm of (kT/h) exp(−E/kT), per second, with that migration barrier as E. The prefactor is assumed, and entropies and correlation are left out, so it may be off by a few powers of ten. It's for a defect that is already there.", "at_100_C": {"easiest direction": {"r²SCAN": -13.3, "PBEsol": -11.0, "RPBE": -10.1, "spread": 3.2}, "perfect crystal": {"r²SCAN": -13.7, "PBEsol": -11.4, "RPBE": -9.3, "spread": 4.4}}, "at_400_C": {"easiest direction": {"r²SCAN": -1.4, "PBEsol": -0.1, "RPBE": 0.4, "spread": 1.8}, "perfect crystal": {"r²SCAN": -1.6, "PBEsol": -0.3, "RPBE": 0.9, "spread": 2.5}}}}, "structures": {"of": "N as an interstitial, at the interface, relaxed in r²SCAN", "cell_A": [[5.9655, 8.4365, 0.0], [-11.931, 8.4365, 0.0], [0.6049, -0.4314, 24.0188]], "interface_at_z_A": 12.01, "symbols": "Ru Al Ru Al Ru Al Ru Al Ru Al Ru Al N N N N N N N N N N Ta Ta Ta Ta Ta Ta Ta Ta Ta Ta Ru Al Ru Al Ru Al Ru Al Ru Al Ru Al N N N N N N N N N N Ta Ta Ta Ta Ta Ta Ta Ta Ta Ta Ru Al Ru Al Ru Al Ru Al Ru Al Ru Al Ru Al Ru Al Ru Al Ru Al Ru Al Ru Al Ru Al Ru Al Ru Al Ru Al Ru Al Ru Al Ru Al Ru Al Ru Al Ru Al Ru Al Ru Al Ru Al Ru Al Ru Al Ru Al Ru Al Ru Al Ta Ta Ta Ta Ta Ta Ta Ta Ta Ta N N N N N N N N N N Ta Ta Ta Ta Ta Ta Ta Ta Ta Ta N N N N N N N N N N Ta Ta Ta Ta Ta Ta Ta Ta Ta Ta Ru Al Ru Al Ru Al Ru Al Ru Al Ru Al Ru Al Ru Al Ru Al Ru Al Ru Al Ru Al Ru Al Ru Al Ru Al Ru Al Ru Al Ru Al Ru Al Ru Al Ru Al Ru Al Ru Al Ru Al Ru Al Ru Al Ru Al Ru Al Ru Al Ru Al Ta Ta Ta Ta Ta Ta Ta Ta Ta Ta N N N N N N N N N N Ta Ta Ta Ta Ta Ta Ta Ta Ta Ta N N N N N N N N N N Ta Ta Ta Ta Ta Ta Ta Ta Ta Ta N", "lowest_form_A": [[-9.37, 7.98, 0.03], [-7.83, 10.12, 0.5], [-2.6, 7.62, 24.01], [-4.74, 5.96, 0.29], [-6.54, 7.94, 0.08], [-7.87, 5.76, 0.23], [-3.02, 3.96, 0.14], [-1.65, 6.1, 0.28], [2.67, 3.87, 0.05], [1.2, 1.73, 0.28], [-0.2, 3.88, 0.05], [-1.74, 1.77, 0.51], [2.99, 4.18, 20.41], [0.58, 5.85, 20.42], [-1.83, 7.57, 20.38], [-7.12, 5.09, 20.33], [-9.5, 6.76, 20.38], [0.29, 2.91, 20.41], [-2.12, 4.57, 20.39], [-4.45, 6.33, 20.36], [-6.8, 8.03, 20.37], [-9.22, 9.69, 20.4], [2.0, 2.8, 21.87], [-0.46, 4.38, 21.86], [-2.8, 6.12, 21.86], [-5.07, 7.92, 21.83], [-7.5, 9.58, 21.88], [-0.7, 1.5, 21.91], [-3.19, 3.16, 21.86], [-5.48, 4.96, 21.84], [-7.74, 6.66, 21.81], [-10.17, 8.26, 21.85], [-6.39, 12.2, 0.03], [-4.85, 14.34, 0.5], [0.38, 11.84, 24.01], [-1.76, 10.18, 0.29], [-3.55, 12.16, 0.08], [-4.89, 9.98, 0.23], [-0.04, 8.18, 0.14], [1.33, 10.32, 0.28], [5.66, 8.09, 0.05], [4.18, 5.95, 0.28], [2.78, 8.1, 0.05], [1.24, 5.99, 0.51], [5.98, 8.4, 20.41], [3.56, 10.07, 20.42], [1.15, 11.79, 20.38], [-4.14, 9.3, 20.33], [-6.51, 10.98, 20.38], [3.27, 7.13, 20.41], [0.86, 8.79, 20.39], [-1.47, 10.55, 20.36], [-3.82, 12.25, 20.37], [-6.24, 13.91, 20.4], [4.99, 7.02, 21.87], [2.52, 8.59, 21.86], [0.18, 10.34, 21.86], [-2.09, 12.14, 21.83], [-4.52, 13.8, 21.88], [2.28, 5.71, 21.91], [-0.21, 7.38, 21.86], [-2.5, 9.18, 21.84], [-4.76, 10.88, 21.81], [-7.19, 12.48, 21.85], [-9.3, 10.17, 2.39], [-10.74, 8.02, 2.33], [-6.27, 5.94, 2.28], [-4.76, 8.03, 2.26], [-6.25, 10.12, 2.33], [-7.8, 8.04, 2.36], [-3.23, 5.98, 2.31], [-4.73, 3.89, 2.28], [-0.23, 1.74, 2.41], [1.22, 3.88, 2.35], [-0.28, 6.0, 2.38], [-1.7, 3.87, 2.38], [2.72, 3.85, 4.46], [1.21, 1.75, 4.54], [-6.23, 8.05, 4.4], [-7.73, 5.94, 4.43], [-9.24, 8.06, 4.43], [-7.73, 10.16, 4.46], [-3.25, 8.07, 4.4], [-4.74, 5.96, 4.42], [-0.26, 3.87, 4.47], [-1.75, 1.76, 4.51], [-3.24, 3.86, 4.44], [-1.75, 5.98, 4.49], [-0.27, 1.76, 6.62], [1.23, 3.86, 6.56], [-6.22, 10.18, 6.55], [-7.71, 8.07, 6.48], [-9.19, 10.19, 6.58], [-10.69, 8.08, 6.55], [-6.23, 5.94, 6.52], [-4.74, 8.06, 6.52], [-0.25, 5.97, 6.62], [-1.75, 3.86, 6.59], [-3.24, 5.96, 6.56], [-4.73, 3.84, 6.53], [-0.23, 3.88, 8.72], [-1.72, 1.78, 8.76], [-9.14, 8.07, 8.63], [-7.69, 10.23, 8.68], [2.73, 3.89, 8.67], [1.3, 1.77, 8.66], [-6.26, 8.09, 8.61], [-7.7, 5.93, 8.62], [-3.26, 3.84, 8.71], [-1.76, 5.93, 8.73], [-3.22, 8.04, 8.65], [-4.77, 5.96, 8.57], [-0.2, 5.94, 11.04], [-1.75, 3.86, 10.73], [-9.12, 10.22, 10.99], [-10.64, 8.12, 10.52], [-0.01, 1.87, 10.92], [1.37, 4.01, 10.77], [-6.24, 10.23, 10.98], [-7.69, 8.11, 10.74], [-3.51, 5.88, 10.87], [-4.79, 3.65, 10.75], [-6.2, 6.04, 10.76], [-4.76, 8.12, 10.5], [1.91, 2.7, 13.21], [-0.42, 4.42, 13.2], [-2.72, 6.22, 13.19], [-5.16, 7.87, 13.14], [-7.55, 9.57, 13.18], [-0.82, 1.48, 13.2], [-3.12, 3.27, 13.2], [-5.45, 4.95, 13.2], [-7.85, 6.58, 13.22], [-10.26, 8.26, 13.16], [2.95, 4.17, 14.65], [0.55, 5.87, 14.68], [-4.76, 3.39, 14.7], [-7.15, 5.06, 14.68], [-6.56, 10.94, 14.64], [0.25, 2.88, 14.68], [-2.09, 4.62, 14.68], [-4.45, 6.32, 14.63], [-6.85, 8.01, 14.65], [-9.27, 9.67, 14.65], [1.97, 2.78, 16.09], [-0.41, 4.46, 16.1], [-2.78, 6.17, 16.08], [-5.16, 7.87, 16.05], [-7.56, 9.54, 16.07], [-0.72, 1.5, 16.1], [-3.08, 3.21, 16.1], [-5.46, 4.92, 16.08], [-7.85, 6.6, 16.08], [-10.26, 8.27, 16.07], [2.98, 4.18, 17.53], [0.59, 5.86, 17.54], [-1.79, 7.57, 17.53], [-7.15, 5.06, 17.51], [-6.56, 10.95, 17.51], [0.28, 2.91, 17.54], [-2.09, 4.61, 17.53], [-4.47, 6.32, 17.51], [-6.85, 8.02, 17.51], [-9.25, 9.68, 17.52], [1.99, 2.78, 18.98], [-0.41, 4.46, 18.98], [-2.78, 6.16, 18.96], [-5.15, 7.88, 18.94], [-7.54, 9.56, 18.97], [-0.71, 1.51, 19.0], [-3.09, 3.19, 18.98], [-5.46, 4.92, 18.95], [-7.84, 6.62, 18.95], [-10.23, 8.28, 18.97], [-6.32, 14.39, 2.39], [-7.76, 12.24, 2.33], [-3.29, 10.16, 2.28], [-1.78, 12.25, 2.27], [-3.27, 14.34, 2.33], [-4.82, 12.26, 2.36], [-0.25, 10.2, 2.32], [-1.74, 8.11, 2.28], [2.75, 5.96, 2.41], [4.21, 8.1, 2.35], [2.7, 10.21, 2.38], [1.28, 8.09, 2.38], [5.7, 8.07, 4.46], [4.2, 5.97, 4.54], [-3.25, 12.27, 4.41], [-4.74, 10.16, 4.44], [-6.26, 12.28, 4.43], [-4.75, 14.38, 4.46], [-0.27, 12.28, 4.41], [-1.76, 10.18, 4.43], [2.72, 8.09, 4.48], [1.23, 5.97, 4.51], [-0.26, 8.08, 4.44], [1.23, 10.19, 4.5], [2.72, 5.98, 6.62], [4.21, 8.08, 6.57], [-3.24, 14.39, 6.55], [-4.73, 12.29, 6.5], [-6.2, 14.41, 6.58], [-7.71, 12.3, 6.55], [-3.25, 10.17, 6.54], [-1.76, 12.28, 6.53], [2.73, 10.19, 6.62], [1.23, 8.09, 6.6], [-0.26, 10.18, 6.58], [-1.74, 8.07, 6.53], [2.76, 8.1, 8.72], [1.25, 6.0, 8.76], [-6.16, 12.3, 8.63], [-4.7, 14.43, 8.68], [5.72, 8.11, 8.67], [4.29, 5.98, 8.66], [-3.27, 12.3, 8.65], [-4.73, 10.17, 8.66], [-0.28, 8.06, 8.73], [1.23, 10.14, 8.74], [-0.24, 12.25, 8.66], [-1.8, 10.16, 8.62], [2.8, 10.16, 11.04], [1.25, 8.07, 10.74], [-6.1, 14.44, 10.99], [-7.67, 12.34, 10.52], [2.98, 6.09, 10.92], [4.37, 8.22, 10.77], [-3.21, 14.42, 10.98], [-4.73, 12.29, 10.74], [-0.51, 10.04, 10.92], [-1.86, 7.88, 10.76], [-3.35, 10.12, 10.99], [-1.76, 12.18, 10.51], [4.9, 6.91, 13.21], [2.57, 8.64, 13.2], [0.28, 10.42, 13.21], [-2.2, 12.05, 13.21], [-4.6, 13.78, 13.21], [2.17, 5.69, 13.21], [-0.11, 7.48, 13.21], [-2.41, 9.14, 13.22], [-4.83, 10.8, 13.18], [-7.28, 12.48, 13.15], [5.93, 8.39, 14.65], [3.52, 10.09, 14.68], [-1.77, 7.59, 14.7], [-4.15, 9.28, 14.64], [-3.58, 15.16, 14.66], [3.24, 7.1, 14.68], [0.9, 8.84, 14.69], [-1.46, 10.54, 14.66], [-3.88, 12.22, 14.67], [-6.28, 13.89, 14.66], [4.95, 6.99, 16.09], [2.57, 8.68, 16.1], [0.21, 10.39, 16.09], [-2.18, 12.09, 16.08], [-4.58, 13.76, 16.08], [2.27, 5.72, 16.1], [-0.1, 7.43, 16.1], [-2.48, 9.13, 16.08], [-4.87, 10.82, 16.07], [-7.27, 12.48, 16.07], [5.96, 8.4, 17.53], [3.57, 10.08, 17.54], [1.19, 11.79, 17.53], [-4.17, 9.27, 17.5], [-3.58, 15.17, 17.52], [3.27, 7.13, 17.54], [0.89, 8.83, 17.54], [-1.48, 10.54, 17.52], [-3.87, 12.23, 17.52], [-6.26, 13.89, 17.53], [4.97, 7.0, 18.98], [2.57, 8.68, 18.98], [0.2, 10.38, 18.97], [-2.17, 12.1, 18.95], [-4.56, 13.78, 18.97], [2.28, 5.72, 19.0], [-0.11, 7.41, 18.98], [-2.47, 9.13, 18.95], [-4.85, 10.83, 18.94], [-7.25, 12.5, 18.97], [-7.37, 5.0, 11.97]], "top_of_the_easiest_route_A": [[-9.37, 7.98, 0.03], [-7.83, 10.12, 0.5], [-2.6, 7.62, 24.01], [-4.74, 5.96, 0.29], [-6.54, 7.94, 0.08], [-7.87, 5.76, 0.23], [-3.02, 3.96, 0.14], [-1.65, 6.1, 0.28], [2.67, 3.87, 0.05], [1.2, 1.73, 0.28], [-0.2, 3.88, 0.05], [-1.74, 1.77, 0.51], [2.99, 4.18, 20.41], [0.58, 5.85, 20.42], [-1.83, 7.57, 20.38], [-7.12, 5.09, 20.33], [-9.5, 6.76, 20.38], [0.29, 2.91, 20.41], [-2.12, 4.57, 20.39], [-4.45, 6.33, 20.36], [-6.8, 8.03, 20.37], [-9.22, 9.69, 20.4], [2.0, 2.8, 21.87], [-0.46, 4.38, 21.86], [-2.8, 6.12, 21.86], [-5.07, 7.92, 21.83], [-7.5, 9.58, 21.88], [-0.7, 1.5, 21.91], [-3.19, 3.16, 21.86], [-5.48, 4.96, 21.84], [-7.74, 6.66, 21.81], [-10.17, 8.26, 21.85], [-6.39, 12.2, 0.03], [-4.85, 14.34, 0.5], [0.38, 11.84, 24.01], [-1.76, 10.18, 0.29], [-3.55, 12.16, 0.08], [-4.89, 9.98, 0.23], [-0.04, 8.18, 0.14], [1.33, 10.32, 0.28], [5.66, 8.09, 0.05], [4.18, 5.95, 0.28], [2.78, 8.1, 0.05], [1.24, 5.99, 0.51], [5.98, 8.4, 20.41], [3.56, 10.07, 20.42], [1.15, 11.79, 20.38], [-4.14, 9.3, 20.33], [-6.51, 10.98, 20.38], [3.27, 7.13, 20.41], [0.86, 8.79, 20.39], [-1.47, 10.55, 20.36], [-3.82, 12.25, 20.37], [-6.24, 13.91, 20.4], [4.99, 7.02, 21.87], [2.52, 8.59, 21.86], [0.18, 10.34, 21.86], [-2.09, 12.14, 21.83], [-4.52, 13.8, 21.88], [2.28, 5.71, 21.91], [-0.21, 7.38, 21.86], [-2.5, 9.18, 21.84], [-4.76, 10.88, 21.81], [-7.19, 12.48, 21.85], [-9.3, 10.2, 2.39], [-10.74, 8.05, 2.33], [-6.27, 5.97, 2.27], [-4.76, 8.06, 2.26], [-6.25, 10.16, 2.33], [-7.8, 8.07, 2.36], [-3.22, 6.01, 2.31], [-4.72, 3.92, 2.28], [-0.23, 1.78, 2.4], [1.23, 3.91, 2.35], [-0.27, 6.03, 2.38], [-1.7, 3.9, 2.38], [2.73, 3.9, 4.46], [1.22, 1.8, 4.54], [-6.23, 8.11, 4.39], [-7.73, 6.0, 4.43], [-9.24, 8.11, 4.43], [-7.73, 10.22, 4.46], [-3.24, 8.13, 4.39], [-4.74, 6.01, 4.4], [-0.25, 3.92, 4.47], [-1.74, 1.81, 4.5], [-3.23, 3.92, 4.43], [-1.74, 6.03, 4.47], [-0.26, 1.83, 6.62], [1.24, 3.94, 6.56], [-6.22, 10.26, 6.55], [-7.7, 8.15, 6.48], [-9.18, 10.27, 6.58], [-10.69, 8.16, 6.56], [-6.23, 6.03, 6.51], [-4.73, 8.15, 6.49], [-0.21, 6.06, 6.57], [-1.72, 3.95, 6.57], [-3.23, 6.04, 6.53], [-4.71, 3.93, 6.52], [-0.21, 3.95, 8.72], [-1.72, 1.88, 8.76], [-9.14, 8.16, 8.63], [-7.69, 10.32, 8.68], [2.73, 3.98, 8.68], [1.31, 1.85, 8.67], [-6.25, 8.2, 8.6], [-7.68, 6.05, 8.65], [-3.21, 3.97, 8.7], [-1.65, 6.06, 8.59], [-3.2, 8.18, 8.58], [-4.77, 6.08, 8.54], [-0.25, 6.06, 11.02], [-1.75, 3.98, 10.75], [-9.1, 10.29, 11.0], [-10.64, 8.2, 10.53], [-0.01, 1.96, 10.94], [1.36, 4.1, 10.79], [-6.24, 10.32, 10.97], [-7.7, 8.16, 10.74], [-3.23, 6.21, 10.56], [-4.71, 3.84, 10.7], [-6.14, 6.2, 10.83], [-4.73, 8.3, 10.48], [1.9, 2.69, 13.21], [-0.45, 4.4, 13.21], [-2.78, 6.11, 13.17], [-5.21, 7.79, 13.14], [-7.55, 9.56, 13.19], [-0.79, 1.45, 13.22], [-3.09, 3.17, 13.27], [-5.52, 4.77, 13.33], [-7.81, 6.54, 13.18], [-10.25, 8.25, 13.15], [2.95, 4.15, 14.65], [0.54, 5.84, 14.68], [-4.78, 3.31, 14.75], [-7.19, 5.03, 14.71], [-6.57, 10.92, 14.64], [0.25, 2.87, 14.68], [-2.09, 4.58, 14.71], [-4.48, 6.27, 14.65], [-6.86, 7.98, 14.65], [-9.26, 9.66, 14.65], [1.97, 2.76, 16.09], [-0.41, 4.44, 16.1], [-2.79, 6.14, 16.08], [-5.17, 7.84, 16.05], [-7.56, 9.53, 16.07], [-0.72, 1.48, 16.11], [-3.09, 3.18, 16.12], [-5.48, 4.88, 16.12], [-7.86, 6.58, 16.08], [-10.25, 8.25, 16.07], [2.98, 4.17, 17.54], [0.58, 5.85, 17.54], [-1.8, 7.55, 17.52], [-7.16, 5.04, 17.52], [-6.56, 10.94, 17.51], [0.29, 2.9, 17.55], [-2.1, 4.59, 17.54], [-4.47, 6.3, 17.52], [-6.85, 8.0, 17.51], [-9.25, 9.66, 17.52], [1.99, 2.78, 18.98], [-0.41, 4.45, 18.98], [-2.79, 6.15, 18.96], [-5.15, 7.87, 18.94], [-7.54, 9.55, 18.97], [-0.71, 1.5, 19.0], [-3.1, 3.18, 18.98], [-5.46, 4.91, 18.96], [-7.84, 6.61, 18.94], [-10.23, 8.28, 18.97], [-6.31, 14.42, 2.39], [-7.76, 12.27, 2.33], [-3.28, 10.19, 2.28], [-1.78, 12.27, 2.26], [-3.27, 14.37, 2.33], [-4.82, 12.28, 2.36], [-0.24, 10.23, 2.31], [-1.74, 8.13, 2.28], [2.76, 5.99, 2.4], [4.21, 8.13, 2.35], [2.71, 10.24, 2.38], [1.29, 8.12, 2.38], [5.7, 8.12, 4.46], [4.2, 6.02, 4.54], [-3.24, 12.32, 4.4], [-4.74, 10.22, 4.43], [-6.25, 12.33, 4.44], [-4.74, 14.43, 4.46], [-0.26, 12.34, 4.4], [-1.74, 10.23, 4.41], [2.73, 8.15, 4.47], [1.26, 6.03, 4.49], [-0.24, 8.14, 4.43], [1.24, 10.25, 4.49], [2.73, 6.06, 6.62], [4.22, 8.16, 6.57], [-3.23, 14.48, 6.55], [-4.72, 12.37, 6.51], [-6.2, 14.49, 6.58], [-7.7, 12.38, 6.56], [-3.23, 10.26, 6.52], [-1.74, 12.37, 6.52], [2.75, 10.28, 6.62], [1.26, 8.18, 6.58], [-0.25, 10.27, 6.57], [-1.72, 8.15, 6.51], [2.77, 8.19, 8.74], [1.26, 6.1, 8.76], [-6.16, 12.39, 8.64], [-4.69, 14.52, 8.68], [5.72, 8.2, 8.68], [4.29, 6.07, 8.67], [-3.24, 12.41, 8.64], [-4.71, 10.29, 8.64], [-0.22, 8.2, 8.69], [1.26, 10.28, 8.72], [-0.21, 12.38, 8.65], [-1.78, 10.3, 8.63], [2.78, 10.29, 11.04], [1.22, 8.22, 10.75], [-6.1, 14.5, 10.99], [-7.67, 12.43, 10.53], [2.97, 6.19, 10.94], [4.37, 8.31, 10.79], [-3.21, 14.51, 10.96], [-4.69, 12.37, 10.74], [-0.46, 10.33, 10.86], [-1.7, 8.15, 10.69], [-3.28, 10.25, 10.94], [-1.7, 12.5, 10.57], [4.9, 6.9, 13.21], [2.56, 8.61, 13.22], [0.25, 10.34, 13.22], [-2.23, 12.03, 13.18], [-4.56, 13.78, 13.2], [2.18, 5.67, 13.21], [-0.11, 7.44, 13.2], [-2.46, 9.11, 13.18], [-4.82, 10.8, 13.16], [-7.27, 12.47, 13.16], [5.94, 8.37, 14.66], [3.53, 10.06, 14.7], [-1.8, 7.53, 14.66], [-4.18, 9.25, 14.62], [-3.58, 15.14, 14.64], [3.23, 7.08, 14.69], [0.9, 8.79, 14.71], [-1.49, 10.49, 14.64], [-3.89, 12.2, 14.66], [-6.28, 13.88, 14.66], [4.95, 6.98, 16.09], [2.57, 8.65, 16.11], [0.19, 10.35, 16.1], [-2.19, 12.06, 16.07], [-4.58, 13.75, 16.08], [2.26, 5.7, 16.1], [-0.12, 7.4, 16.1], [-2.49, 9.09, 16.07], [-4.88, 10.8, 16.06], [-7.27, 12.47, 16.07], [5.96, 8.39, 17.54], [3.57, 10.07, 17.55], [1.18, 11.77, 17.55], [-4.18, 9.26, 17.5], [-3.58, 15.16, 17.52], [3.27, 7.11, 17.55], [0.88, 8.8, 17.54], [-1.5, 10.51, 17.52], [-3.87, 12.22, 17.51], [-6.26, 13.88, 17.53], [4.97, 6.99, 18.98], [2.57, 8.67, 18.99], [0.19, 10.37, 18.97], [-2.17, 12.08, 18.95], [-4.56, 13.77, 18.97], [2.28, 5.72, 19.0], [-0.12, 7.4, 18.98], [-2.48, 9.12, 18.95], [-4.86, 10.82, 18.94], [-7.25, 12.49, 18.96], [-4.47, 5.52, 11.88]]}, "run_times": ["search for forms and paths on the learned potential PET-MAD (285 atoms): 5,716 s on 16 vCPUs (AMD EPYC).", "r²SCAN relaxations of forms, paths and saddles in the DFT code, 9 runs (285 atoms): 18 to 137 s each on one H100.", "force constants on the learned potential PET-MAD, from which DFT's optimiser starts, 6 runs (285 atoms): 117 to 296 s each on 8 vCPUs (AMD EPYC, Intel Xeon).", "search for forms and paths on the learned potential PET-MAD, 11 runs (129 to 285 atoms): 3 to 1,099 s each on 8 vCPUs (AMD EPYC, Intel Xeon).", "r²SCAN single point, with a search for lower electronic states, in the DFT code, 14 runs (129 to 285 atoms): 36 to 111 s each on one H100.", "PBEsol stresses of the perfect crystal, for its lattice, in the DFT code (2 atoms): 5 s on 16 vCPUs (AMD EPYC).", "PBEsol single point, with a search for lower electronic states, in the DFT code, 4 runs (129 to 285 atoms): 23 to 49 s each on one H100.", "RPBE stresses of the perfect crystal, for its lattice, in the DFT code (2 atoms): 5 s on 16 vCPUs (AMD EPYC).", "RPBE single point, with a search for lower electronic states, in the DFT code, 5 runs (129 to 285 atoms): 29 to 51 s each on one H100.", "PBEsol single point, with a search for lower electronic states, in the DFT code, 2 runs (128 to 284 atoms): 22 to 133 s each on one H200.", "r²SCAN relaxations of forms, paths and saddles in the DFT code, 3 runs (129 atoms): 286 to 385 s each on 8 vCPUs (AMD EPYC, Intel Xeon).", "r²SCAN single point, with a search for lower electronic states, in the DFT code (128 atoms): 307 s on 16 vCPUs (AMD EPYC).", "RPBE single point, with a search for lower electronic states, in the DFT code (128 atoms): 21 s on one H200."]}